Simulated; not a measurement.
{"title": "Diffusion of Al through ZrSi₂, as an interstitial", "series": ["Al in silicides, between the sites", "Guests in ZrSi₂, between the sites"], "method": "Plane-wave PAW DFT in our DFT code, in a neutral periodic cell of the ideal crystal, of fixed size, at 0 K, with no zero-point energy or spin–orbit coupling. The learned potential PET-MAD-S 1.6 proposed starting structures, and gives none of the values. r²SCAN relaxed them with quicker settings: a 2×2×2 k-mesh, a smearing of 0.2 eV, coarser grids, larger cores for a host's late metals, and plane waves that fade out around 390 eV. r²SCAN's energies are single points at those structures, on a 5×5×5 mesh (interpolated from a coarser one) with that cutoff at 390 eV and a search for lower electronic and magnetic states, and are extrapolated from a smearing of 0.1 eV to none. PBEsol, RPBE and optB86b-vdW gave single points on the coarse mesh, with spin only where r²SCAN has moments and with those structures stretched to each one's own lattice, and take r²SCAN's correction for the mesh.", "search": "The potential found 12 forms and tried 74 paths between them. r²SCAN then made 13 relaxations, screened the saddles that could matter by single points, and made 9 climbing-image elastic bands, from bent starts. No saddle's vibrations were calculated. The search lets the guest push out a host atom that stays near, but adds no other defect to the ideal crystal. This is diffusion through the perfect lattice, while in a real film grain boundaries are often much faster.", "definitions": "The migration barrier is the highest saddle of the lowest path found on which the guest can travel without end, over the defect's lowest form. The highest saddle over the guest's own element is the solution energy plus the barrier. The guest comes from face-centred cubic Al. A relaxation volume is by how much the defect would swell the crystal at a fixed shape (which the bulk modulus also assumes), and directions are on the conventional cell's three axes.", "known_errors": "Interstitials' barriers in compounds haven't been checked against measurements. In tests, a final mesh 1.6 times as dense moved 9 barriers by 0.01 eV on average (0.4% of their size, and 0.03 eV at most), and 21 vacancies' formation energies by 0.03 eV on average (1.4% of their size, and 0.13 eV at most). Cells of twice the size moved 14 barriers by 0.09 eV on average (3.0% of their size, and 0.39 eV at most), and 12 vacancies' formation energies by 0.07 eV on average (2.3% of their size, and 0.29 eV at most). VASP in our DFT code's place moved 7 barriers by 0.01 eV on average (0.3% of their size, and 0.02 eV at most), and 4 vacancies' formation energies by 0.01 eV on average (0.3% of their size, and 0.02 eV at most). The search can miss a lower path or form. Of 53 routes that a test searched again, twice as hard and with other potentials, 4 ended with a saddle or a resting form over 0.1 eV lower, and 2 with one that much higher, by up to 23% of the barrier. ", "host": {"name": "ZrSi₂", "structure": "ZrSi₂ type (C49)", "space_group": "Cmcm (63)", "r²SCAN lattice constants, Å": [3.688, 14.868, 3.666], "r²SCAN bulk modulus, GPa": 133, "supercell": "120 sites, at least 13.93 Å from their images", "formation energy, eV per atom": {"r²SCAN": -0.66, "PBEsol": -0.76, "RPBE": -0.63, "optB86b-vdW": -0.67}, "r²SCAN mean Bader charges, e": {"Zr": 1.44, "Si": -0.72}, "r²SCAN chemical potentials, in eV from the pure elements'": {"Zr-rich (where Si vacancies cost nothing)": {"Zr": -0.4, "Si": -0.79}, "Si-rich": {"Zr": -1.99, "Si": 0.0}}}, "values": {"migration barrier, eV": {"r²SCAN": 1.45, "PBEsol": 1.39, "RPBE": 1.35, "optB86b-vdW": 1.46}, "solution energy, eV": {"r²SCAN": 2.48, "PBEsol": 2.63, "RPBE": 2.47, "optB86b-vdW": 2.53}, "highest saddle over the guest's own element, eV": {"r²SCAN": 3.93, "PBEsol": 4.02, "RPBE": 3.82, "optB86b-vdW": 3.99}, "directions": "That barrier is for travel within the (0 1 0) plane or any equivalent.", "migration barrier in all three dimensions (an upper bound), eV": {"r²SCAN": 3.51, "PBEsol": 3.38, "RPBE": 3.25, "optB86b-vdW": 3.48}, "agreement": "r²SCAN, PBEsol, RPBE and optB86b-vdW put the migration barrier from 1.35 to 1.46 eV, a spread of 8% of r²SCAN's value."}, "rates": {"about": "Each is log₁₀ of a rate in s⁻¹, as ν exp(−E/kT) with that functional's energy. ν is 5.5 THz, the frequency in a sine-shaped well of the limiting hop's r²SCAN height, length and mass. That leaves out the entropy and the number of equivalent hops, which can add two or more decades, and an error of 0.1 eV is 0.75 decades at 400 °C.", "one interstitial's passages over the highest saddle": {"100 °C": {"r²SCAN": -6.8, "PBEsol": -6.0, "RPBE": -5.6, "optB86b-vdW": -6.9}, "400 °C": {"r²SCAN": 1.9, "PBEsol": 2.4, "RPBE": 2.6, "optB86b-vdW": 1.8}, "800 °C": {"r²SCAN": 5.9, "PBEsol": 6.2, "RPBE": 6.4, "optB86b-vdW": 5.9}}}, "the lowest form, in r²SCAN": {"form": "The guest lies off the sites, 2.03 Å from the nearest.", "guest's nearest atoms' distances, Å": {"Si": [2.35, 2.35, 2.36, 2.36, 2.36], "Zr": [2.89, 2.89, 2.89, 2.89, 2.93]}, "guest's Bader charge, e": 2.0, "guest's Bader volume, Å³": 5.0, "guest's moment, μB": 0.0, "relaxation volume, Å³": 18.7, "atoms around the guest (x y z from it, Å)": "Si 0.00 0.93 -2.16; Si 0.00 0.93 2.16; Si 0.00 -2.36 0.00; Si 2.17 0.93 0.00; Si -2.17 0.93 0.00; Zr 1.84 -1.26 -1.84; Zr -1.84 -1.26 -1.84; Zr 1.84 -1.26 1.84; Zr -1.84 -1.26 1.84; Zr 0.00 2.93 0.00"}, "the highest saddle, in r²SCAN": {"on a hop in which": "an atom of Si moves 2.07 Å and the guest moves 2.02 Å", "guest's nearest atoms' distances, Å": {"Si": [2.31, 2.41, 2.48, 2.49, 2.65], "Zr": [2.73, 2.74, 2.87]}, "guest's Bader charge, e": 1.56, "guest's Bader volume, Å³": 7.9, "guest's moment, μB": 0.0, "relaxation volume, Å³": 20.1, "atoms around the guest (x y z from it, Å)": "Si 0.60 0.71 2.11; Si 0.90 0.69 -2.13; Si -1.31 1.42 -1.55; Si 0.56 -2.43 -0.03; Si 2.56 0.69 -0.04; Zr -1.26 -1.53 1.88; Zr -1.26 -1.45 -1.95; Zr 0.61 2.81 -0.07; Zr 2.42 -1.46 1.80; Zr 2.43 -1.48 -1.86"}, "path": {"about": "Energies here are r²SCAN's with the quicker settings, over form A, which is the lowest with the final ones. These hops can be repeated without end, and each round advances the guest by 3.69 Å along [1 0 0] on average.", "forms": {"A": {"energy, eV": 0.0, "form": "The guest lies off the sites, 2.03 Å from the nearest."}, "B": {"energy, eV": 0.45, "form": "The guest is on a site of Si, 0.3 Å from its centre. An atom of Si (2.4 Å from the guest) lies off the sites, 2.32 Å from an atom of Si."}}, "hops": [{"from": "A", "to": "B", "in which": "an atom of Si moves 2.07 Å and the guest moves 2.02 Å", "top, eV": 1.43}, {"from": "B", "to": "A", "in which": "an atom of Si moves 2.07 Å and the guest moves 2.02 Å", "top, eV": 1.43}]}, "run_times": ["r²SCAN relaxation of the perfect supercell, in our DFT code (120 atoms): 83 s on 16 vCPUs (AMD EPYC).", "r²SCAN single points at the full cutoff, on the fine mesh with a search for lower electronic states, and on the coarse mesh, in our DFT code, 5 runs (120 to 121 atoms): 28 to 43 s each on one H100.", "single points in PBEsol, RPBE, optB86b-vdW, in our DFT code, 2 runs (120 to 121 atoms): 9 to 28 s each on one H100.", "relaxations of a reference crystal or molecule in each functional, in our DFT code, 8 runs (1 to 8 atoms): 5 to 55 s each on 8 vCPUs (AMD EPYC, Intel Xeon).", "a search for forms and paths with the learned potential PET-MAD-S 1.6, which only proposes structures (121 atoms): 1,571 s on 8 vCPUs (Intel Xeon).", "a stretch of the search for the lowest path, which is many r²SCAN relaxations and elastic bands, in our DFT code (121 atoms): 171 s on one H100."]}